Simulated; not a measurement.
{"material": "P6₃mc CuI(11-20) on I4/mmm SrO₂(001)", "family": "junctions of semiconductors and insulators", "design": {"substrate": "SrO2", "film": "CuI P6_3mc", "fit": 1}, "method": "One abrupt interface between two stoichiometric slabs in vacuum, at 0 K, with the film strained to the substrate. Indices are on the axes of each space group's standard setting. Each crystal was relaxed beforehand in r²SCAN+rVV10 in VASP. The learned potential PET-MAD ranked its faces and endings, and with D3 chose the arrangement, and but for magnetic metals and some other magnets set the film's thinning and inner displacements and each slab's far face, which DFT holds as they are. r²SCAN+rVV10 in our DFT code (PAW, 480 eV, dipole correction) relaxed up to 6 Å on each side of the interface, and the same atoms of each slab alone, for up to three pairs of endings. The values are those of the pair with the highest work of separation less the cost of its two cuts, which is the potential's less what the bare slabs gain in DFT. Band edges are those of the unstrained bulk crystals in HSE06, plus any spin–orbit shift from r²SCAN in VASP, lined up by the atoms' potentials in each slab's middle, and followed to the interface along any field there.", "check_against_measurements": {"summary": "The valence offsets were compared with published measurements on 103 pairs, whatever face was measured, and the conduction offsets on 40, many of them derived from measured gaps. They were 0.91 and 0.93 eV off (root mean square). Half of the valence offsets were within 0.38 eV, but 19 missed by over 1 eV, and the worst by 3.9 eV. Sorted afterwards, those with a face that is said to be made neutral by a partly filled plane, or with a warning of a field, did no better than predicting no change, and those with a gap of over 6 eV were about 1.2 eV off. The work and the dipole are unchecked. About a fifth of the library was added after this comparison: most of its magnets, ordered alloys and semimetals, every crystal of over 24 atoms, and those with Pr, Nd or a noble gas.", "properties": {"valence offset": {"bar": "missed, with a mean error in a change of 0.92 eV, against a bar of 0.35 and 1.76 for predicting no change", "least_change_taken_as_resolved": "0.95 eV"}, "conduction offset": {"bar": "missed, with a mean error in a change of 0.70 eV, against a bar of 0.35 and 1.42 for predicting no change", "least_change_taken_as_resolved": "0.95 eV"}}}, "known_limit": "Our DFT code often warns that a k-mesh, which is shifted off Γ, lacks the crystal's symmetry. For 107 bulk crystals with that warning, the HSE06 gaps were within 0.1 eV of VASP's. Its effect on the slabs is untested.", "warnings": ["Nothing tests how far the two crystals would react in time, or whether this interface could be grown. Other faces, endings or oxygen contents can give very different values."], "substrate": {"formula": "SrO2", "space_group": "I4/mmm", "lattice_lengths_A": [3.532, 3.532, 6.64], "face": "(001)", "cells_in_the_ending": 1, "outer_planes_before_relaxing": "O, Sr at 0.7 Å, O at 1.5 Å", "on_the_relaxed_bare_face": "each element's outermost atom lies at a depth of 0.0 Å for O and 0.8 Å for Sr", "hse06_gap_eV": 4.7, "r2scan_rvv10_gap_without_spin_orbit_coupling_eV": 3.46, "spin_orbit_coupling_included": true, "bare_ionisation_energy_eV": 5.97, "bare_electron_affinity_eV": 1.27}, "film": {"formula": "CuI", "space_group": "P6_3mc", "lattice_lengths_A": [4.216, 4.216, 6.964], "face": "(11-20)", "cells_in_the_ending": 1, "outer_planes_before_relaxing": "Cu₂I₂, Cu₂I₂ at 2.1 Å", "on_the_relaxed_bare_face": "each element's outermost atom lies at a depth of 0.0 Å for I and 1.1 Å for Cu", "note": "The lattice lengths are the unstrained crystal's, and the bare levels the strained film's.", "hse06_gap_eV": 2.59, "r2scan_rvv10_gap_without_spin_orbit_coupling_eV": 1.72, "spin_orbit_coupling_included": true, "bare_ionisation_energy_eV": 5.34, "bare_electron_affinity_eV": 2.74}, "fit": "1 cell of CuI(11-20) on 4 of SrO₂(001), with [1-100] along [100], in 49.9 Å² and 108 atoms; the film is strained by +1.4% and −3.3% in the plane and +1.3% along its normal", "values": {"valence_offset_eV": 0.63, "conduction_offset_eV": -1.48, "work_of_separation_J_per_m2": 0.25, "shortest_distance_across_A": 3.35, "interface_dipole_eV": 0.0, "alignment": "straddling (type I), with the lower conduction edge in CuI and the higher valence edge in CuI"}, "standard_errors": {}, "definitions": {"valence_offset_eV": "The film's valence edge less the substrate's.", "conduction_offset_eV": "The film's conduction edge less the substrate's.", "work_of_separation_J_per_m2": "The energy to part the interface into two relaxed slabs, with the film still strained.", "shortest_distance_across_A": "The shortest distance between an atom of the substrate and one of the film.", "interface_dipole_eV": "How far joining raises the film's levels against the substrate's, from where a common vacuum level puts them."}, "search": ["the learned potential PET-MAD, with D3's dispersion, relaxed 32 placings, and has a work of separation of 0.26 J/m² for this one", "SrO₂ ends, before relaxing and in one cell of its face, in O, Sr at 0.7 Å, O at 1.5 Å", "CuI ends, before relaxing and in one cell of its face, in Cu₂I₂, Cu₂I₂ at 2.1 Å"], "other_endings": [], "bonding": "shortest distance across 3.35 Å (I–O, the film's atom first); contacts within 1.17 times their covalent radii and 0.7 Å of both atoms' shortest: I–Sr 4.0 per nm² at 3.59 Å", "structure": {"cell_A": [[7.063, 0.0, 0.0], [0.0, 7.063, 0.0], [0.0, 0.0, 51.2]], "symbols": "O Sr O O Sr O O Sr O O Sr O O Sr O O Sr O O Sr O O Sr O O Sr O O Sr O O Sr O O Sr O O Sr O O Sr O O Sr O O Sr O O Sr O O Sr O O Sr O O Sr O O Sr O O Sr O O Sr O O Sr O Cu Cu I I Cu Cu I I Cu Cu I I Cu Cu I I Cu Cu I I Cu Cu I I Cu Cu I I Cu Cu I I Cu Cu I I", "substrate_atoms": 72, "positions_from_the_learned_potential_A": [[3.53, 3.52, 6.52], [1.76, 1.76, 7.32], [3.53, 3.53, 8.02], [1.76, 1.77, 9.87], [7.06, 0.0, 10.62], [1.77, 1.77, 11.36], [0.0, 0.0, 13.18], [1.77, 1.77, 13.93], [0.0, 0.0, 14.68], [1.77, 1.77, 16.5], [0.0, 0.0, 17.25], [1.77, 1.77, 18.0], [0.0, 0.0, 19.82], [1.77, 1.76, 20.57], [0.01, 7.06, 21.31], [1.76, 1.77, 23.16], [0.0, 0.0, 23.88], [1.77, 1.76, 24.67], [3.53, 7.06, 6.52], [1.76, 5.29, 7.32], [3.53, 7.06, 8.02], [1.76, 5.3, 9.87], [7.06, 3.53, 10.62], [1.77, 5.3, 11.36], [0.0, 3.53, 13.18], [1.77, 5.3, 13.93], [0.0, 3.53, 14.68], [1.77, 5.3, 16.5], [0.0, 3.53, 17.25], [1.77, 5.3, 18.0], [0.0, 3.53, 19.82], [1.77, 5.29, 20.57], [0.01, 3.53, 21.31], [1.77, 5.3, 23.16], [0.0, 3.53, 23.87], [1.77, 5.3, 24.67], [7.06, 3.52, 6.52], [5.29, 1.76, 7.32], [7.06, 3.53, 8.02], [5.29, 1.77, 9.87], [3.53, 0.0, 10.62], [5.3, 1.77, 11.36], [3.53, 0.0, 13.18], [5.3, 1.77, 13.93], [3.53, 0.0, 14.68], [5.3, 1.77, 16.5], [3.53, 0.0, 17.25], [5.3, 1.77, 18.0], [3.53, 0.0, 19.82], [5.3, 1.76, 20.57], [3.53, 7.06, 21.31], [5.29, 1.77, 23.14], [3.53, 0.0, 23.87], [5.3, 1.76, 24.64], [7.06, 7.06, 6.52], [5.29, 5.29, 7.32], [7.06, 7.06, 8.02], [5.29, 5.3, 9.87], [3.53, 3.53, 10.62], [5.3, 5.3, 11.36], [3.53, 3.53, 13.18], [5.3, 5.3, 13.93], [3.53, 3.53, 14.68], [5.3, 5.3, 16.5], [3.53, 3.53, 17.25], [5.3, 5.3, 18.0], [3.53, 3.53, 19.82], [5.3, 5.29, 20.57], [3.53, 3.53, 21.31], [5.3, 5.3, 23.14], [3.53, 3.53, 23.88], [5.3, 5.29, 24.65], [5.8, 0.96, 43.54], [4.82, 4.49, 43.57], [6.6, 3.1, 44.68], [4.03, 6.65, 44.68], [3.28, 0.76, 42.56], [0.27, 4.29, 42.57], [2.88, 3.31, 42.37], [0.68, 6.84, 42.37], [6.5, 0.8, 40.39], [4.11, 4.33, 40.37], [6.51, 3.38, 40.27], [4.1, 6.91, 40.26], [2.96, 0.84, 38.16], [0.57, 4.37, 38.16], [2.98, 3.43, 38.16], [0.56, 6.96, 38.16], [6.49, 0.84, 36.03], [4.1, 4.37, 36.03], [6.51, 3.43, 36.03], [4.09, 6.96, 36.03], [2.96, 0.84, 33.89], [0.57, 4.37, 33.89], [2.98, 3.43, 33.89], [0.56, 6.96, 33.89], [6.5, 0.81, 31.7], [4.11, 4.34, 31.71], [6.51, 3.39, 31.78], [4.1, 6.92, 31.78], [3.26, 0.81, 29.52], [0.29, 4.34, 29.51], [2.9, 3.35, 29.66], [0.66, 6.88, 29.67], [5.8, 0.97, 28.44], [4.8, 4.51, 28.39], [6.64, 3.14, 27.4], [3.97, 6.69, 27.39]], "relaxed_positions_A": [[3.53, 3.52, 6.52], [1.76, 1.76, 7.32], [3.53, 3.53, 8.02], [1.76, 1.77, 9.87], [7.06, 0.0, 10.62], [1.77, 1.77, 11.36], [0.0, 0.0, 13.18], [1.77, 1.77, 13.93], [0.0, 0.0, 14.68], [1.77, 1.77, 16.5], [0.0, 0.0, 17.25], [1.77, 1.77, 18.0], [0.0, 0.0, 19.82], [1.77, 1.76, 20.57], [0.01, 7.06, 21.31], [1.77, 1.77, 23.16], [0.0, -0.0, 23.85], [1.76, 1.77, 24.66], [3.53, 7.06, 6.52], [1.76, 5.29, 7.32], [3.53, 7.06, 8.02], [1.76, 5.3, 9.87], [7.06, 3.53, 10.62], [1.77, 5.3, 11.36], [0.0, 3.53, 13.18], [1.77, 5.3, 13.93], [0.0, 3.53, 14.68], [1.77, 5.3, 16.5], [0.0, 3.53, 17.25], [1.77, 5.3, 18.0], [0.0, 3.53, 19.82], [1.77, 5.3, 20.57], [0.01, 3.53, 21.31], [1.77, 5.3, 23.16], [0.0, 3.53, 23.83], [1.77, 5.3, 24.66], [7.06, 3.52, 6.52], [5.29, 1.76, 7.32], [7.06, 3.53, 8.02], [5.29, 1.77, 9.87], [3.53, 0.0, 10.62], [5.3, 1.77, 11.36], [3.53, 0.0, 13.18], [5.3, 1.77, 13.93], [3.53, 0.0, 14.68], [5.3, 1.77, 16.5], [3.53, 0.0, 17.25], [5.3, 1.77, 18.0], [3.53, 0.0, 19.82], [5.3, 1.76, 20.57], [3.53, 7.06, 21.31], [5.3, 1.76, 23.14], [3.53, 0.0, 23.83], [5.3, 1.77, 24.64], [7.06, 7.06, 6.52], [5.29, 5.29, 7.32], [7.06, 7.06, 8.02], [5.29, 5.3, 9.87], [3.53, 3.53, 10.62], [5.3, 5.3, 11.36], [3.53, 3.53, 13.18], [5.3, 5.3, 13.93], [3.53, 3.53, 14.68], [5.3, 5.3, 16.5], [3.53, 3.53, 17.25], [5.3, 5.3, 18.0], [3.53, 3.53, 19.82], [5.3, 5.3, 20.57], [3.53, 3.53, 21.31], [5.3, 5.29, 23.14], [3.53, 3.53, 23.85], [5.3, 5.3, 24.64], [5.8, 0.95, 43.54], [4.82, 4.47, 43.57], [6.6, 3.09, 44.68], [4.03, 6.63, 44.68], [3.28, 0.75, 42.56], [0.28, 4.28, 42.57], [2.88, 3.3, 42.37], [0.69, 6.82, 42.37], [6.5, 0.78, 40.39], [4.12, 4.32, 40.37], [6.51, 3.36, 40.27], [4.1, 6.9, 40.26], [2.96, 0.83, 38.16], [0.58, 4.36, 38.16], [2.98, 3.42, 38.16], [0.56, 6.95, 38.16], [6.5, 0.83, 36.03], [4.11, 4.36, 36.03], [6.52, 3.42, 36.03], [4.09, 6.95, 36.03], [2.96, 0.83, 33.89], [0.58, 4.36, 33.89], [2.98, 3.42, 33.89], [0.56, 6.95, 33.89], [6.5, 0.8, 31.71], [4.11, 4.33, 31.71], [6.51, 3.38, 31.77], [4.1, 6.91, 31.78], [3.24, 0.79, 29.53], [0.32, 4.32, 29.52], [2.9, 3.35, 29.66], [0.65, 6.87, 29.66], [5.85, 0.99, 28.38], [4.76, 4.52, 28.35], [6.62, 3.18, 27.38], [3.99, 6.72, 27.38]], "largest_force_eV_per_A": 0.039}, "notes_on_the_results": {"warnings": ["Alone, the slab of CuI has rearranged, moving an atom of Cu by 1.2 Å, much as in the joined cell. Its bare levels are that slab's, and the work is measured against it."]}, "run_times": ["structure search with the learned potential PET-MAD and D3 (108 atoms): 155 s on 16 vCPUs (Intel Xeon).", "r²SCAN+rVV10 potentials and edges of a bulk crystal in our DFT code, 2 runs (3 to 4 atoms): 6 to 7 s each on 16 vCPUs (AMD EPYC, Intel Xeon).", "HSE06 band edges of a bulk crystal in our DFT code, 2 runs (3 to 4 atoms): 8 s each on 16 vCPUs (AMD EPYC, Intel Xeon).", "r²SCAN+rVV10 relaxation of a slab in our DFT code, 3 runs (36 to 108 atoms): 30 to 83 s each on 16 vCPUs (AMD EPYC).", "r²SCAN+rVV10 single point of a slab in our DFT code, 3 runs (36 to 108 atoms): 50 to 139 s each on 16 vCPUs (AMD EPYC, Intel Xeon)."]}